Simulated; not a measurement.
{"subject": "Diffusion of Pt along the Σ5 (310)[001] symmetric tilt boundary of Rh (fcc)", "series": ["Solutes and the host's own atoms diffusing along the Σ5 (310)[001] symmetric tilt boundary of Rh (fcc), in which the moving element changes", "Diffusion of Pt along grain boundaries of Rh (fcc), in which the boundary changes", "Diffusion of Pt along the Σ5 (310)[001] symmetric tilt boundary of metals, in which the host changes"], "method": "Plane-wave PAW r²SCAN, at a cutoff of 570 eV, with no spin–orbit coupling, zero-point energy, tunnelling or entropy. The periodic cell has 152 sites and one defect, 9.7 Å from its images. Its size is fixed, as are the atoms at its second boundary, 11.8 Å away. The perfect crystal's cell has 108 sites, and meshes that are about as dense. A learned potential proposed the defect's forms and the hops between them, some of several atoms at once, within about 4.5 Å of the boundary. An optimiser of ours then relaxed on r²SCAN's forces the forms that might be lowest, and the forms and saddles of the lowest routes, aiming at 0.03 eV/Å, on 4 k-points and with a Gaussian smearing of 0.25 eV. Those runs had no spin. It passed by those of the host's hops that the potential, corrected by the case's DFT results, put about 0.3 eV or more under their route's top. For some lesser hop it found only a path that stays under the route's top, and no saddle. Hops in which atoms pass from site to site in a ring round the cell were left out. Each relaxed hop was traced from end to end, in steps that move no atom by more than about 1 Å, so a short one may have no points but its ends and its top. No frequencies were calculated. Each energy is a single point on 28 k-points, with a search for lower electronic states, extrapolated from a smearing of 0.15 eV. There the program solves a few k-points and interpolates to the rest, and the search's trials take a coarser mesh. The other methods are such single points on r²SCAN's deciding structures, on 28 k-points, scaled to their own volume of Rh: PBEsol (360 eV, lengths × 0.9943) and RPBE (360 eV, lengths × 1.0142). Lengths, charges and moments are r²SCAN's. A route is a chain of hops that carries Pt on without end, at least partly along the named direction, and its migration barrier is its highest point over that defect's lowest form. A guest and its vacancy or extra atom travel together, within about half the cell's width, so routes on which they part are left out. Each activation energy counts from the lowest state in its own cell, so where the boundary binds the mover it can have a higher one than the crystal and still carry more. An activation energy adds the cost of forming that defect from the lowest state of Pt in the same cell, with the host's atoms taken from or given to the perfect crystal.", "known_errors": "In random cases without a gap, a second search, twice as hard and on another potential, changed the easiest direction's value by 0.03 eV on average (2% of the mean value), and by over 0.1 eV in 4 of 32, and the other direction's by 0.02 eV on average (1% of the mean value), and by over 0.1 eV in 3 of 32. In tests, mostly of metals' grain boundaries, a new search in a cell of about twice the area changed the easiest direction's value by 0.15 eV on average (8% of the mean value), and by over 0.1 eV in 7 of 12, and the other direction's by 0.13 eV on average (6% of the mean value), and by over 0.1 eV in 3 of 11. One ordered boundary or interface at 0 K isn't a real one, which is more disordered and has many routes.", "lab_check": "This sort missed its lab check, of activation energies in metals. Differences between guests in one metal were off by 0.41 eV, or 148% of their measured size. Differences between metals' self-diffusion were off by 0.50 eV, or 54% of their measured size. Most guests' measurements are of the triple product, which includes segregation, and were compared with the route's top over the guest in the perfect crystal. The median of three of our higher-energy boundaries stood for a polycrystal. Each was taken in its easiest direction, though a real polycrystal needs the harder ones too.", "clean_boundary": {"method": "r²SCAN", "crystal": "fcc", "sigma": 5, "disorientation_deg": 36.87, "energy_J_m2": 1.458, "excess_volume_A": 0.35, "work_of_separation_J_m2": 4.14, "roomiest_hole_radius_A": 2.08, "roomiest_hole_radius_in_the_bulk_A": 1.9, "repeat_in_coincidence_cells": 1, "found_by": "A search of 3,467 trials on interatomic potentials, ranked by the learned PET-MAD, varied the grains' slide, the boundary's number of atoms and its repeat, at the crystal's composition. r²SCAN relaxed the lowest candidates, and this is the lowest of those that ended soundly, or the simplest that ties with it."}, "doubts": ["Some of these results are doubtful; see the notes after them."], "in_the_perfect_crystal": [{"defect": "Pt on a site", "searched": {"PET-MAD": {"starts": 5, "forms": 1}, "r²SCAN": {"forms": 1}}, "forms": [{"form": "A", "Pt": {"neighbours_A": {"Rh": [2.71, 2.71, 2.71, 2.71, 2.71, 2.71, 2.71, 2.71, 2.71, 2.71, 2.71, 2.71]}, "next_atom_beyond_those_A": 3.8, "Voronoi_volume_A3": 14.0, "from_the_nearest_Rh_site_A": 0.0, "Bader_charge_e": -0.32}, "over_the_lowest_form_eV": {"r²SCAN": 0.0}}], "lowest_form_over_the_lowest_state_of_Pt_here_eV": {"r²SCAN": 0.0, "PBEsol": 0.0, "RPBE": 0.0}}, {"defect": "Pt in place of Rh, with one Rh vacancy", "searched": {"PET-MAD": {"starts": 20, "forms": 4, "paths": 15}, "r²SCAN": {"forms": 5, "paths": 2, "further_tops_looked_at": 6}}, "forms": [{"form": "A", "Pt": {"neighbours_A": {"Rh": [2.66, 2.66, 2.66, 2.66, 2.69, 2.69, 2.73, 2.73, 2.73, 2.73, 2.77]}, "next_atom_beyond_those_A": 3.73, "Voronoi_volume_A3": 15.0, "from_the_nearest_Rh_site_A": 0.06, "Bader_charge_e": -0.31}, "emptiest_Rh_site_before_it_was_emptied": {"neighbours_A": {"Rh": [2.69, 2.69, 2.69, 2.69, 2.69, 2.69, 2.69, 2.69, 2.69, 2.69, 2.69, 2.69]}, "next_atom_beyond_those_A": 3.8, "Voronoi_volume_A3": 13.7}, "nearest_atom_to_that_site_now_A": 2.62, "Pt_to_that_A": 2.62, "over_the_lowest_form_eV": {"r²SCAN": 0.0}}, {"form": "B", "Pt": {"neighbours_A": {"Rh": [2.7, 2.7, 2.7, 2.7, 2.7, 2.71, 2.71, 2.71, 2.71, 2.71, 2.72, 2.72]}, "next_atom_beyond_those_A": 3.8, "Voronoi_volume_A3": 14.0, "from_the_nearest_Rh_site_A": 0.01, "Bader_charge_e": -0.32}, "emptiest_Rh_site_before_it_was_emptied": {"neighbours_A": {"Rh": [2.69, 2.69, 2.69, 2.69, 2.69, 2.69, 2.69, 2.69, 2.69, 2.69, 2.69, 2.69]}, "next_atom_beyond_those_A": 3.8, "Voronoi_volume_A3": 13.7}, "nearest_atom_to_that_site_now_A": 2.63, "Pt_to_that_A": 4.65, "over_the_lowest_form_eV": {"r²SCAN": 0.09}}, {"form": "C", "Pt": {"neighbours_A": {"Rh": [2.69, 2.69, 2.69, 2.7, 2.7, 2.7, 2.7, 2.7, 2.72, 2.72, 2.72, 2.72]}, "next_atom_beyond_those_A": 3.8, "Voronoi_volume_A3": 14.0, "from_the_nearest_Rh_site_A": 0.02, "Bader_charge_e": -0.33}, "emptiest_Rh_site_before_it_was_emptied": {"neighbours_A": {"Rh": [2.69, 2.69, 2.69, 2.69, 2.69, 2.69, 2.69, 2.69, 2.69, 2.69, 2.69, 2.69]}, "next_atom_beyond_those_A": 3.8, "Voronoi_volume_A3": 13.7}, "nearest_atom_to_that_site_now_A": 2.64, "Pt_to_that_A": 3.78, "over_the_lowest_form_eV": {"r²SCAN": 0.09}}], "lowest_form_over_the_lowest_state_of_Pt_here_eV": {"r²SCAN": 1.69, "PBEsol": 1.93, "RPBE": 1.59}, "main_hops": [{"hop": 1, "between_forms": ["A", "A"], "atoms_that_move_A": [["Pt", 2.56]], "Pt_at_the_top": {"neighbours_A": {"Rh": [2.49, 2.49, 2.49, 2.49, 2.9, 2.9, 2.9, 2.9]}, "next_atom_beyond_those_A": 3.54, "Voronoi_volume_A3": 17.4, "Bader_charge_e": -0.22}, "top_over_its_two_ends_eV": {"r²SCAN": [1.82, 1.82]}, "top_over_the_lowest_form_eV": {"r²SCAN": 1.82}}, {"hop": 2, "between_forms": ["A", "C"], "atoms_that_move_A": [["Rh", 2.61]], "Rh_at_the_top": {"neighbours_A": {"Rh": [2.46, 2.46, 2.47, 2.47, 2.87, 2.88, 2.94], "Pt": [2.91]}, "next_atom_beyond_those_A": 3.51, "Voronoi_volume_A3": 17.2, "Bader_charge_e": 0.1}, "top_over_its_two_ends_eV": {"r²SCAN": [1.91, 1.82]}, "top_over_the_lowest_form_eV": {"r²SCAN": 1.91}}], "lowest_route_in_any_direction": {"hops_in_a_repeat": 7, "repeat_A": 2.69, "highest_hop": 2, "migration_barrier_eV": {"r²SCAN": 1.91, "PBEsol": 2.05, "RPBE": 1.77}}}, {"defect": "Pt as an interstitial, or on a site beside an interstitial Rh atom", "not_calculated": "The learned potential put this defect's forms, and any routes that it found, over 1 eV above another's."}], "at_the_boundary": [{"defect": "Pt on a site", "searched": {"PET-MAD": {"starts": 23, "forms": 7}, "r²SCAN": {"forms": 4}}, "forms": [{"form": "A", "Pt": {"height_A": 0.95, "neighbours_A": {"Rh": [2.7, 2.7, 2.73, 2.73, 2.74, 2.74, 2.77, 2.77, 2.78, 2.82]}, "next_atom_beyond_those_A": 3.28, "Voronoi_volume_A3": 16.3, "from_the_nearest_Rh_site_A": 0.04, "Bader_charge_e": -0.29}, "over_the_lowest_form_eV": {"r²SCAN": 0.0}}, {"form": "B", "Pt": {"height_A": 0.57, "neighbours_A": {"Rh": [2.49, 2.62, 2.62, 2.63, 2.65, 2.71, 2.72, 2.75, 2.75]}, "next_atom_beyond_those_A": 3.2, "Voronoi_volume_A3": 14.9, "from_the_nearest_Rh_site_A": 0.02, "Bader_charge_e": -0.36}, "over_the_lowest_form_eV": {"r²SCAN": 0.04}}], "lowest_form_over_the_lowest_state_of_Pt_here_eV": {"r²SCAN": 0.0, "PBEsol": 0.0, "RPBE": 0.0}}, {"defect": "Pt in place of Rh, with one Rh vacancy", "searched": {"PET-MAD": {"starts": 167, "forms": 146, "paths": 372}, "r²SCAN": {"forms": 17, "paths": 13, "further_tops_looked_at": 12}}, "forms": [{"form": "A", "Pt": {"height_A": 0.32, "neighbours_A": {"Rh": [2.65, 2.65, 2.73, 2.73, 2.74, 2.74, 2.76, 2.78, 2.79]}, "next_atom_beyond_those_A": 3.3, "Voronoi_volume_A3": 17.2, "from_the_nearest_Rh_site_A": 0.3, "Bader_charge_e": -0.34}, "emptiest_Rh_site_before_it_was_emptied": {"height_A": 1.77, "neighbours_A": {"Rh": [2.45, 2.6, 2.63, 2.63, 2.64, 2.64, 2.67, 2.67, 2.72, 2.72]}, "next_atom_beyond_those_A": 3.56, "Voronoi_volume_A3": 14.3}, "nearest_atom_to_that_site_now_A": 2.15, "Pt_to_that_A": 2.15, "over_the_lowest_form_eV": {"r²SCAN": 0.0}}, {"form": "B", "Pt": {"height_A": 0.63, "neighbours_A": {"Rh": [2.55, 2.56, 2.56, 2.67, 2.67, 2.68, 2.81, 2.86, 2.87]}, "next_atom_beyond_those_A": 3.54, "Voronoi_volume_A3": 16.0, "from_the_nearest_Rh_site_A": 0.28, "Bader_charge_e": -0.36}, "emptiest_Rh_site_before_it_was_emptied": {"height_A": 1.77, "neighbours_A": {"Rh": [2.45, 2.6, 2.63, 2.63, 2.64, 2.64, 2.67, 2.67, 2.72, 2.72]}, "next_atom_beyond_those_A": 3.56, "Voronoi_volume_A3": 14.3}, "nearest_atom_to_that_site_now_A": 2.2, "Pt_to_that_A": 2.34, "over_the_lowest_form_eV": {"r²SCAN": 0.06}}, {"form": "C", "Pt": {"height_A": 0.95, "neighbours_A": {"Rh": [2.63, 2.72, 2.72, 2.72, 2.74, 2.75, 2.75, 2.79, 2.8]}, "next_atom_beyond_those_A": 3.21, "Voronoi_volume_A3": 16.9, "from_the_nearest_Rh_site_A": 0.05, "Bader_charge_e": -0.3}, "emptiest_Rh_site_before_it_was_emptied": {"height_A": 1.77, "neighbours_A": {"Rh": [2.45, 2.6, 2.63, 2.63, 2.64, 2.64, 2.67, 2.67, 2.72, 2.72]}, "next_atom_beyond_those_A": 3.56, "Voronoi_volume_A3": 14.3}, "nearest_atom_to_that_site_now_A": 2.19, "Pt_to_that_A": 2.71, "over_the_lowest_form_eV": {"r²SCAN": 0.09}}, {"form": "D", "Pt": {"height_A": 0.85, "neighbours_A": {"Rh": [2.67, 2.71, 2.71, 2.73, 2.74, 2.78, 2.83, 2.87, 2.92, 3.17, 3.21]}, "next_atom_beyond_those_A": 3.39, "Voronoi_volume_A3": 17.4, "from_the_nearest_Rh_site_A": 0.19, "Bader_charge_e": -0.3}, "emptiest_Rh_site_before_it_was_emptied": {"height_A": 0.58, "neighbours_A": {"Rh": [2.45, 2.59, 2.59, 2.6, 2.61, 2.7, 2.7, 2.72, 2.72]}, "next_atom_beyond_those_A": 3.22, "Voronoi_volume_A3": 14.4}, "nearest_atom_to_that_site_now_A": 2.25, "Pt_to_that_A": 2.57, "over_the_lowest_form_eV": {"r²SCAN": 0.24}}, {"form": "E", "Pt": {"height_A": 0.8, "neighbours_A": {"Rh": [2.66, 2.68, 2.7, 2.75, 2.8, 2.8, 2.86, 2.88, 2.88, 3.01]}, "next_atom_beyond_those_A": 3.36, "Voronoi_volume_A3": 17.4, "from_the_nearest_Rh_site_A": 0.19, "Bader_charge_e": -0.3}, "emptiest_Rh_site_before_it_was_emptied": {"height_A": 0.58, "neighbours_A": {"Rh": [2.45, 2.59, 2.59, 2.6, 2.61, 2.7, 2.7, 2.72, 2.72]}, "next_atom_beyond_those_A": 3.22, "Voronoi_volume_A3": 14.4}, "nearest_atom_to_that_site_now_A": 2.27, "Pt_to_that_A": 2.55, "over_the_lowest_form_eV": {"r²SCAN": 0.24}}, {"form": "F", "Pt": {"height_A": 0.58, "neighbours_A": {"Rh": [2.48, 2.6, 2.62, 2.63, 2.63, 2.69, 2.7, 2.73, 2.74]}, "next_atom_beyond_those_A": 3.21, "Voronoi_volume_A3": 14.7, "from_the_nearest_Rh_site_A": 0.01, "Bader_charge_e": -0.37}, "emptiest_Rh_site_before_it_was_emptied": {"height_A": 0.58, "neighbours_A": {"Rh": [2.45, 2.59, 2.59, 2.6, 2.61, 2.7, 2.7, 2.72, 2.72]}, "next_atom_beyond_those_A": 3.22, "Voronoi_volume_A3": 14.4}, "nearest_atom_to_that_site_now_A": 2.27, "Pt_to_that_A": 3.79, "over_the_lowest_form_eV": {"r²SCAN": 0.36}}, {"form": "G", "Pt": {"height_A": 0.58, "neighbours_A": {"Rh": [2.47, 2.61, 2.61, 2.63, 2.65, 2.7, 2.73, 2.75]}, "next_atom_beyond_those_A": 3.16, "Voronoi_volume_A3": 16.6, "from_the_nearest_Rh_site_A": 0.04, "Bader_charge_e": -0.34}, "emptiest_Rh_site_before_it_was_emptied": {"height_A": 0.99, "neighbours_A": {"Rh": [2.7, 2.7, 2.72, 2.72, 2.72, 2.72, 2.73, 2.73, 2.73, 2.77]}, "next_atom_beyond_those_A": 3.31, "Voronoi_volume_A3": 16.0}, "nearest_atom_to_that_site_now_A": 2.67, "Pt_to_that_A": 2.68, "over_the_lowest_form_eV": {"r²SCAN": 0.37}}, {"form": "H", "Pt": {"height_A": 0.55, "neighbours_A": {"Rh": [2.46, 2.61, 2.62, 2.64, 2.66, 2.7, 2.75, 2.78, 3.12, 3.27]}, "next_atom_beyond_those_A": 3.72, "Voronoi_volume_A3": 16.9, "from_the_nearest_Rh_site_A": 0.07, "Bader_charge_e": -0.33}, "emptiest_Rh_site_before_it_was_emptied": {"height_A": 0.99, "neighbours_A": {"Rh": [2.7, 2.7, 2.72, 2.72, 2.72, 2.72, 2.73, 2.73, 2.73, 2.77]}, "next_atom_beyond_those_A": 3.31, "Voronoi_volume_A3": 16.0}, "nearest_atom_to_that_site_now_A": 2.65, "Pt_to_that_A": 2.65, "over_the_lowest_form_eV": {"r²SCAN": 0.42}}], "lowest_form_over_the_lowest_state_of_Pt_here_eV": {"r²SCAN": 1.21, "PBEsol": 1.35, "RPBE": 1.11}, "main_hops": [{"hop": 1, "between_forms": ["D", "G"], "atoms_that_move_A": [["Pt", 2.53]], "Pt_at_the_top": {"height_A": 0.56, "neighbours_A": {"Rh": [2.48, 2.52, 2.55, 2.68, 2.69, 2.86, 3.04]}, "next_atom_beyond_those_A": 3.24, "Voronoi_volume_A3": 18.3, "Bader_charge_e": -0.29}, "top_over_its_two_ends_eV": {"r²SCAN": [0.69, 0.56]}, "top_over_the_lowest_form_eV": {"r²SCAN": 0.93}}, {"hop": 2, "between_forms": ["E", "H"], "atoms_that_move_A": [["Pt", 2.5]], "Pt_at_the_top": {"height_A": 0.17, "neighbours_A": {"Rh": [2.45, 2.53, 2.59, 2.69, 2.75, 2.84, 3.04]}, "next_atom_beyond_those_A": 3.22, "Voronoi_volume_A3": 18.5, "Bader_charge_e": -0.27}, "top_over_its_two_ends_eV": {"r²SCAN": [0.73, 0.55]}, "top_over_the_lowest_form_eV": {"r²SCAN": 0.97}}, {"hop": 3, "between_forms": ["D", "one that isn't listed"], "atoms_that_move_A": [["Rh", 2.62]], "Rh_at_the_top": {"height_A": 0.17, "neighbours_A": {"Rh": [2.41, 2.51, 2.56, 2.66, 2.81], "Pt": [2.76]}, "next_atom_beyond_those_A": 3.09, "Voronoi_volume_A3": 18.2, "Bader_charge_e": 0.06}, "top_over_the_lowest_form_eV": {"r²SCAN": 0.99}}, {"hop": 4, "between_forms": ["one that isn't listed", "one that isn't listed"], "atoms_that_move_A": [["Rh", 2.64]], "Rh_at_the_top": {"height_A": 1.59, "neighbours_A": {"Rh": [2.43, 2.5, 2.52, 2.63, 2.66, 2.8, 2.85, 3.03]}, "next_atom_beyond_those_A": 3.21, "Voronoi_volume_A3": 16.9, "Bader_charge_e": 0.04}, "top_over_the_lowest_form_eV": {"r²SCAN": 1.0}}, {"hop": 5, "between_forms": ["F", "G"], "atoms_that_move_A": [["Rh", 2.63]], "Rh_at_the_top": {"height_A": 0.56, "neighbours_A": {"Rh": [2.44, 2.51, 2.52, 2.67, 2.68, 2.82], "Pt": [3.05]}, "next_atom_beyond_those_A": 3.23, "Voronoi_volume_A3": 18.0, "Bader_charge_e": 0.04}, "top_over_its_two_ends_eV": {"r²SCAN": [0.68, 0.67]}, "top_over_the_lowest_form_eV": {"r²SCAN": 1.04}}, {"hop": 6, "between_forms": ["F", "H"], "atoms_that_move_A": [["Rh", 2.64]], "Rh_at_the_top": {"height_A": 0.17, "neighbours_A": {"Rh": [2.41, 2.51, 2.57, 2.68, 2.77, 2.82], "Pt": [3.02]}, "next_atom_beyond_those_A": 3.21, "Voronoi_volume_A3": 18.2, "Bader_charge_e": 0.05}, "top_over_its_two_ends_eV": {"r²SCAN": [0.72, 0.67]}, "top_over_the_lowest_form_eV": {"r²SCAN": 1.08}}], "lowest_route_along_[001]": {"hops_in_a_repeat": 12, "repeat_A": {"[001]": 3.8, "[1-30]": 0.0}, "highest_hop": 5, "migration_barrier_eV": {"r²SCAN": 1.04, "PBEsol": 1.14, "RPBE": 0.93}}, "lowest_route_along_[1-30]": {"hops_in_a_repeat": 12, "repeat_A": {"[001]": 0.0, "[1-30]": 6.01}, "highest_hop": 6, "migration_barrier_eV": {"r²SCAN": 1.08, "PBEsol": 1.16, "RPBE": 0.97}}}, {"defect": "Pt as an interstitial, or on a site beside an interstitial Rh atom", "searched": {"PET-MAD": {"starts": 146, "forms": 50, "paths": 886}, "r²SCAN": {"forms": 17, "paths": 11, "further_tops_looked_at": 22}}, "forms": [{"form": "A", "Pt": {"height_A": 2.65, "neighbours_A": {"Rh": [2.7, 2.73, 2.73, 2.76, 2.76, 2.82, 2.83, 2.83, 2.87, 2.88, 2.9, 3.26, 3.27]}, "next_atom_beyond_those_A": 3.76, "Voronoi_volume_A3": 16.3, "from_the_nearest_Rh_site_A": 0.24, "Bader_charge_e": -0.29}, "Rh_atom_farthest_off_a_site": {"height_A": 1.2, "neighbours_A": {"Rh": [2.45, 2.5, 2.51, 2.53, 2.62, 2.68, 2.75, 2.75], "Pt": [2.83]}, "next_atom_beyond_those_A": 3.09, "Voronoi_volume_A3": 14.5, "from_the_nearest_Rh_site_A": 1.48}, "Pt_to_that_A": 2.83, "host_atoms_well_off_their_sites": 4, "over_the_lowest_form_eV": {"r²SCAN": 0.0}}, {"form": "B", "Pt": {"height_A": 0.96, "neighbours_A": {"Rh": [2.71, 2.72, 2.73, 2.74, 2.74, 2.74, 2.78, 2.8, 2.82, 2.87]}, "next_atom_beyond_those_A": 3.32, "Voronoi_volume_A3": 16.6, "from_the_nearest_Rh_site_A": 0.1, "Bader_charge_e": -0.29}, "Rh_atom_farthest_off_a_site": {"height_A": 1.22, "neighbours_A": {"Rh": [2.45, 2.49, 2.51, 2.51, 2.62, 2.65, 2.74, 2.78, 2.82, 3.11]}, "next_atom_beyond_those_A": 3.43, "Voronoi_volume_A3": 14.4, "from_the_nearest_Rh_site_A": 1.46}, "Pt_to_that_A": 4.45, "host_atoms_well_off_their_sites": 4, "over_the_lowest_form_eV": {"r²SCAN": 0.02}}, {"form": "C", "Pt": {"height_A": 0.65, "neighbours_A": {"Rh": [2.57, 2.65, 2.65, 2.71, 2.71, 2.72, 2.78, 2.79, 2.82, 2.83]}, "next_atom_beyond_those_A": 3.13, "Voronoi_volume_A3": 15.4, "from_the_nearest_Rh_site_A": 0.22, "Bader_charge_e": -0.33}, "Rh_atom_farthest_off_a_site": {"height_A": 1.21, "neighbours_A": {"Rh": [2.45, 2.49, 2.52, 2.53, 2.62, 2.67, 2.78, 2.83, 3.11], "Pt": [2.79]}, "next_atom_beyond_those_A": 3.42, "Voronoi_volume_A3": 14.5, "from_the_nearest_Rh_site_A": 1.47}, "Pt_to_that_A": 2.79, "host_atoms_well_off_their_sites": 4, "over_the_lowest_form_eV": {"r²SCAN": 0.04}}, {"form": "D", "Pt": {"height_A": 1.21, "neighbours_A": {"Rh": [2.48, 2.52, 2.55, 2.56, 2.64, 2.67, 2.77, 2.79, 2.86, 3.11]}, "next_atom_beyond_those_A": 3.42, "Voronoi_volume_A3": 14.9, "from_the_nearest_Rh_site_A": 1.47, "Bader_charge_e": -0.31}, "Rh_atom_farthest_off_a_site": {"height_A": 1.2, "neighbours_A": {"Rh": [2.45, 2.49, 2.52, 2.53, 2.61, 2.76, 2.78, 2.87], "Pt": [2.67]}, "next_atom_beyond_those_A": 3.1, "Voronoi_volume_A3": 14.6, "from_the_nearest_Rh_site_A": 1.48}, "Pt_to_that_A": 2.67, "host_atoms_well_off_their_sites": 3, "over_the_lowest_form_eV": {"r²SCAN": 0.14}}, {"form": "E", "Pt": {"height_A": 0.92, "neighbours_A": {"Rh": [2.73, 2.73, 2.73, 2.73, 2.76, 2.77, 2.8, 2.83, 2.83, 2.83, 2.85]}, "next_atom_beyond_those_A": 3.28, "Voronoi_volume_A3": 16.0, "from_the_nearest_Rh_site_A": 0.07, "Bader_charge_e": -0.29}, "Rh_atom_farthest_off_a_site": {"height_A": 0.19, "neighbours_A": {"Rh": [2.35, 2.5, 2.51, 2.53, 2.58, 2.58, 2.6, 2.76, 2.76, 2.88]}, "next_atom_beyond_those_A": 3.48, "Voronoi_volume_A3": 13.4, "from_the_nearest_Rh_site_A": 1.45}, "Pt_to_that_A": 3.89, "host_atoms_well_off_their_sites": 2, "over_the_lowest_form_eV": {"r²SCAN": 0.18}}, {"form": "F", "Pt": {"height_A": 1.76, "neighbours_A": {"Rh": [2.52, 2.61, 2.66, 2.67, 2.68, 2.68, 2.71, 2.72, 2.72, 2.75, 2.78]}, "next_atom_beyond_those_A": 3.55, "Voronoi_volume_A3": 14.3, "from_the_nearest_Rh_site_A": 0.03, "Bader_charge_e": -0.3}, "Rh_atom_farthest_off_a_site": {"height_A": 0.81, "neighbours_A": {"Rh": [2.41, 2.42, 2.45, 2.49, 2.51, 2.56, 2.56, 2.71, 2.97, 2.98]}, "next_atom_beyond_those_A": 3.29, "Voronoi_volume_A3": 13.2, "from_the_nearest_Rh_site_A": 1.75}, "Pt_to_that_A": 4.36, "host_atoms_well_off_their_sites": 2, "over_the_lowest_form_eV": {"r²SCAN": 0.37}}, {"form": "G", "Pt": {"height_A": 0.91, "neighbours_A": {"Rh": [2.44, 2.44, 2.5, 2.55, 2.57, 2.59, 2.59, 2.63]}, "next_atom_beyond_those_A": 3.13, "Voronoi_volume_A3": 13.9, "from_the_nearest_Rh_site_A": 1.61, "Bader_charge_e": -0.3}, "host_atoms_well_off_their_sites": 1, "over_the_lowest_form_eV": {"r²SCAN": 0.42}}], "lowest_form_over_the_lowest_state_of_Pt_here_eV": {"r²SCAN": 1.09, "PBEsol": 1.15, "RPBE": 0.99}, "main_hops": [{"hop": 1, "between_forms": ["G", "D"], "atoms_that_move_A": [["Rh", 1.16], ["Rh", 1.13]], "Rh_at_the_top": {"height_A": 1.59, "neighbours_A": {"Rh": [2.45, 2.47, 2.48, 2.53, 2.61, 2.71, 2.86, 3.07], "Pt": [2.48]}, "next_atom_beyond_those_A": 3.16, "Voronoi_volume_A3": 14.2, "Bader_charge_e": 0.04}, "top_over_its_two_ends_eV": {"r²SCAN": [0.06, 0.34]}, "top_over_the_lowest_form_eV": {"r²SCAN": 0.48}}, {"hop": 2, "between_forms": ["F", "one that isn't listed"], "atoms_that_move_A": [["Rh", 1.21], ["Rh", 1.09]], "Rh_at_the_top": {"height_A": 1.63, "neighbours_A": {"Rh": [2.45, 2.45, 2.47, 2.49, 2.59, 2.64, 2.64, 2.87]}, "next_atom_beyond_those_A": 3.09, "Voronoi_volume_A3": 14.3, "Bader_charge_e": 0.01}, "top_over_the_lowest_form_eV": {"r²SCAN": 0.51}}, {"hop": 3, "between_forms": ["F", "D"], "atoms_that_move_A": [["Rh", 1.77], ["Rh", 1.67], ["Pt", 1.45], ["Rh", 1.26], ["Rh", 1.14]], "Pt_at_the_top": {"height_A": 1.7, "neighbours_A": {"Rh": [2.48, 2.49, 2.49, 2.54, 2.62, 2.66, 2.66, 2.8, 3.05]}, "next_atom_beyond_those_A": 3.24, "Voronoi_volume_A3": 14.7, "Bader_charge_e": -0.29}, "top_over_its_two_ends_eV": {"r²SCAN": [0.17, 0.39]}, "top_over_the_lowest_form_eV": {"r²SCAN": 0.53}}, {"hop": 4, "between_forms": ["G", "one that isn't listed"], "atoms_that_move_A": [["Rh", 1.59], ["Rh", 1.49], ["Rh", 1.29], ["Pt", 1.27], ["Rh", 1.22]], "Pt_at_the_top": {"height_A": 0.47, "neighbours_A": {"Rh": [2.43, 2.51, 2.51, 2.54, 2.54, 2.56, 2.59, 2.91, 2.92, 2.96, 3.08]}, "next_atom_beyond_those_A": 3.84, "Voronoi_volume_A3": 13.7, "Bader_charge_e": -0.32}, "top_over_the_lowest_form_eV": {"r²SCAN": 0.56}}, {"hop": 5, "between_forms": ["E", "G"], "atoms_that_move_A": [["Rh", 1.64], ["Pt", 1.63], ["Rh", 1.41]], "Pt_at_the_top": {"height_A": 1.1, "neighbours_A": {"Rh": [2.43, 2.47, 2.47, 2.54, 2.61, 2.62, 2.79, 2.8, 2.98, 2.98]}, "next_atom_beyond_those_A": 3.51, "Voronoi_volume_A3": 14.3, "Bader_charge_e": -0.3}, "top_over_its_two_ends_eV": {"r²SCAN": [0.41, 0.17]}, "top_over_the_lowest_form_eV": {"r²SCAN": 0.59}}], "lowest_route_along_[001]": {"hops_in_a_repeat": 6, "repeat_A": {"[001]": 3.8, "[1-30]": 0.0}, "highest_hop": 3, "migration_barrier_eV": {"r²SCAN": 0.53, "PBEsol": 0.53, "RPBE": 0.45}}, "lowest_route_along_[1-30]": {"hops_in_a_repeat": 8, "repeat_A": {"[001]": 0.0, "[1-30]": 6.01}, "highest_hop": 5, "migration_barrier_eV": {"r²SCAN": 0.59, "PBEsol": 0.62, "RPBE": 0.52}}}], "result": {"in the perfect crystal": {"carried_in_r²SCAN_by": "Pt in place of Rh, with one Rh vacancy", "activation_energy_eV": {"r²SCAN": 3.6, "PBEsol": 3.98, "RPBE": 3.35}}, "along [001]": {"carried_in_r²SCAN_by": "Pt as an interstitial, or on a site beside an interstitial Rh atom", "activation_energy_eV": {"r²SCAN": 1.62, "PBEsol": 1.68, "RPBE": 1.44}}, "along [1-30]": {"carried_in_r²SCAN_by": "Pt as an interstitial, or on a site beside an interstitial Rh atom", "activation_energy_eV": {"r²SCAN": 1.68, "PBEsol": 1.78, "RPBE": 1.51}}, "segregation_energy_eV_negative_if_bound": {"r²SCAN": -0.19, "PBEsol": -0.19, "RPBE": -0.16}, "easiest_top_over_the_lowest_state_in_the_perfect_crystal_eV": {"r²SCAN": 1.43, "PBEsol": 1.49, "RPBE": 1.27}, "easiest_direction_less_the_perfect_crystal_eV": {"r²SCAN": -1.99, "PBEsol": -2.29, "RPBE": -1.92}, "agreement": "The methods agree on the sign. In r²SCAN, PBEsol and RPBE the activation energy is lower along the boundary. They span 0.37 eV, or 16% of the largest.", "with_the_segregation_energy_counted": {"about": "That difference plus the segregation energy is the change in the activation energy of the flux of Pt, while it's dilute and in equilibrium with the perfect crystal. A strongly bound one soon fills its sites, and then gains less.", "easiest_direction_less_the_perfect_crystal_eV": {"r²SCAN": -2.18, "PBEsol": -2.49, "RPBE": -2.08}, "agreement": "The methods agree on the sign. In r²SCAN, PBEsol and RPBE that flux has a lower activation energy along the boundary. They span 0.41 eV, or 16% of the largest."}, "log10_rates": {"about": "The common logarithm of (kT/h) exp(−E/kT), per second, with that activation energy as E. The prefactor is assumed, and entropies and correlation are left out, so it may be off by a few powers of ten.", "at_100_C": {"easiest direction": {"r²SCAN": -9.0, "PBEsol": -9.8, "RPBE": -6.6, "spread": 3.2}, "perfect crystal": {"r²SCAN": -35.7, "PBEsol": -40.9, "RPBE": -32.4, "spread": 8.5}}, "at_400_C": {"easiest direction": {"r²SCAN": 1.0, "PBEsol": 0.6, "RPBE": 2.4, "spread": 1.8}, "perfect crystal": {"r²SCAN": -13.8, "PBEsol": -16.7, "RPBE": -11.9, "spread": 4.8}}}}, "structures": {"of": "Pt as an interstitial, or on a site beside an interstitial Rh atom, at the boundary, relaxed in r²SCAN", "cell_A": [[7.6012, 6.0093, 0.0], [-7.6012, 6.0093, 0.0], [0.0, 0.0, 23.541]], "boundary_at_z_A": 11.77, "symbols": "Rh Rh Rh Rh Rh Rh Rh Rh Rh Rh Rh Rh Rh Rh Rh Rh Rh Rh Rh Rh Rh Rh Rh Rh Rh Rh Rh Rh Rh Rh Rh Rh Rh Rh Rh Rh Rh Rh Rh Rh Rh Rh Rh Rh Rh Rh Rh Rh Rh Rh Rh Rh Rh Rh Rh Rh Rh Rh Rh Rh Rh Rh Rh Rh Rh Rh Rh Rh Rh Rh Rh Rh Rh Rh Rh Rh Rh Rh Rh Rh Rh Rh Rh Rh Rh Rh Rh Rh Rh Rh Rh Rh Rh Rh Rh Rh Rh Rh Rh Rh Rh Rh Rh Rh Rh Rh Rh Rh Rh Rh Rh Rh Rh Rh Rh Rh Rh Rh Rh Rh Rh Rh Rh Rh Rh Rh Rh Rh Rh Rh Rh Rh Rh Rh Rh Rh Rh Rh Rh Rh Rh Rh Rh Rh Rh Rh Rh Rh Rh Rh Rh Rh Pt", "lowest_form_A": [[-1.9, 8.8, 0.58], [-3.8, 6.89, 0.99], [-1.9, 11.11, 1.77], [-1.9, 8.11, 21.77], [-3.8, 9.9, 22.55], [-1.9, 11.8, 22.96], [1.9, 2.79, 0.58], [0.0, 0.88, 0.99], [1.9, 5.11, 1.77], [1.9, 2.1, 21.77], [0.0, 3.89, 22.55], [1.9, 5.79, 22.96], [1.9, 8.8, 0.58], [0.0, 6.89, 0.99], [1.9, 11.11, 1.77], [1.9, 8.11, 21.77], [0.0, 9.9, 22.55], [1.9, 11.8, 22.96], [5.7, 8.8, 0.58], [3.8, 6.89, 0.99], [5.7, 11.11, 1.77], [5.7, 8.11, 21.77], [3.8, 9.9, 22.55], [5.7, 11.8, 22.96], [-3.8, 9.31, 2.26], [-1.9, 7.51, 2.84], [-3.8, 11.71, 3.47], [-1.9, 9.89, 4.09], [-3.81, 8.1, 4.67], [-1.92, 6.31, 5.24], [-3.8, 10.51, 5.84], [-1.89, 8.69, 6.46], [-3.81, 6.9, 7.08], [-1.88, 11.11, 7.61], [-3.77, 9.31, 8.16], [-1.94, 7.47, 8.91], [-3.78, 11.78, 9.34], [-1.83, 9.84, 9.95], [-1.77, 6.06, 11.19], [-1.87, 9.27, 12.35], [-3.82, 11.13, 12.83], [-1.88, 6.92, 13.53], [-3.76, 8.74, 14.13], [-1.9, 10.52, 14.68], [-3.8, 6.32, 15.29], [-1.88, 8.12, 15.92], [-3.8, 9.92, 16.51], [-1.91, 11.71, 17.07], [-3.8, 7.51, 17.68], [-1.9, 9.32, 18.3], [-3.8, 11.12, 18.89], [-1.9, 6.9, 19.45], [-3.8, 8.7, 20.07], [-1.9, 10.52, 20.7], [-3.8, 6.3, 21.28], [0.0, 3.3, 2.26], [1.9, 1.5, 2.84], [-0.01, 5.7, 3.47], [1.9, 3.88, 4.1], [0.01, 2.09, 4.67], [1.9, 0.29, 5.25], [-0.01, 4.5, 5.84], [1.9, 2.69, 6.5], [0.0, 0.89, 7.09], [1.9, 5.08, 7.62], [-0.04, 3.3, 8.17], [-4.37, 9.66, 10.56], [-0.02, 5.77, 9.34], [0.55, 3.66, 10.57], [-0.04, 1.5, 11.75], [1.9, -0.09, 11.21], [1.9, 3.24, 12.57], [0.01, 5.12, 12.83], [1.9, 0.88, 13.57], [-0.05, 2.73, 14.14], [1.9, 4.53, 14.74], [-0.01, 0.31, 15.29], [1.9, 2.12, 15.92], [-0.01, 3.91, 16.51], [1.9, 5.7, 17.09], [-0.01, 1.5, 17.68], [1.9, 3.31, 18.31], [0.0, 5.11, 18.89], [1.9, 0.88, 19.44], [-0.0, 2.69, 20.07], [1.9, 4.51, 20.7], [0.0, 0.3, 21.28], [0.0, 9.31, 2.24], [1.9, 7.5, 2.84], [0.0, 11.7, 3.47], [1.9, 9.89, 4.09], [-0.01, 8.11, 4.65], [1.9, 6.32, 5.24], [0.01, 10.51, 5.86], [1.9, 8.7, 6.47], [-0.01, 6.9, 7.02], [1.9, 11.14, 7.68], [-0.0, 9.27, 8.24], [1.9, 7.44, 8.85], [-0.01, 11.69, 9.49], [1.9, 9.79, 9.92], [0.02, 8.05, 10.77], [1.9, 5.99, 11.11], [1.9, 9.24, 12.34], [-0.02, 11.1, 12.84], [1.9, 6.91, 13.48], [0.0, 8.7, 14.06], [1.9, 10.5, 14.66], [0.0, 6.31, 15.28], [1.9, 8.11, 15.88], [0.0, 9.92, 16.48], [1.9, 11.71, 17.05], [0.0, 7.51, 17.68], [1.9, 9.32, 18.29], [-0.0, 11.11, 18.87], [1.9, 6.9, 19.46], [0.0, 8.7, 20.07], [1.9, 10.52, 20.7], [-0.0, 6.31, 21.29], [3.8, 9.31, 2.24], [5.7, 7.51, 2.84], [3.8, 11.7, 3.47], [5.7, 9.89, 4.09], [3.81, 8.11, 4.65], [5.71, 6.31, 5.24], [3.78, 10.51, 5.86], [5.68, 8.69, 6.46], [3.8, 6.9, 7.02], [5.67, 11.11, 7.61], [3.8, 9.27, 8.24], [5.74, 7.46, 8.91], [3.81, 11.69, 9.49], [5.62, 9.84, 9.95], [3.78, 8.05, 10.77], [5.56, 6.06, 11.19], [5.66, 9.27, 12.35], [3.81, 11.1, 12.85], [5.68, 6.92, 13.53], [3.79, 8.71, 14.06], [5.7, 10.52, 14.68], [3.79, 6.31, 15.28], [5.68, 8.12, 15.92], [3.79, 9.92, 16.48], [5.71, 11.71, 17.07], [3.79, 7.51, 17.68], [5.7, 9.32, 18.3], [3.8, 11.11, 18.87], [5.7, 6.9, 19.45], [3.8, 8.7, 20.07], [5.7, 10.52, 20.7], [3.8, 6.31, 21.29], [-3.77, 7.51, 11.75], [1.9, 1.63, 9.12]], "top_of_the_easiest_route_A": [[-1.9, 8.8, 0.58], [-3.8, 6.89, 0.99], [-1.9, 11.11, 1.77], [-1.9, 8.11, 21.77], [-3.8, 9.9, 22.55], [-1.9, 11.8, 22.96], [1.9, 2.79, 0.58], [0.0, 0.88, 0.99], [1.9, 5.11, 1.77], [1.9, 2.1, 21.77], [0.0, 3.89, 22.55], [1.9, 5.79, 22.96], [1.9, 8.8, 0.58], [0.0, 6.89, 0.99], [1.9, 11.11, 1.77], [1.9, 8.11, 21.77], [0.0, 9.9, 22.55], [1.9, 11.8, 22.96], [5.7, 8.8, 0.58], [3.8, 6.89, 0.99], [5.7, 11.11, 1.77], [5.7, 8.11, 21.77], [3.8, 9.9, 22.55], [5.7, 11.8, 22.96], [-3.8, 9.32, 2.26], [-1.9, 7.52, 2.84], [-3.8, 11.72, 3.47], [-1.9, 9.91, 4.1], [-3.8, 8.12, 4.67], [-1.9, 6.33, 5.24], [-3.81, 10.53, 5.87], [-1.9, 8.73, 6.49], [-3.8, 6.94, 7.06], [-1.91, 11.15, 7.65], [-3.8, 9.36, 8.27], [-1.9, 7.54, 8.89], [-3.85, 11.76, 9.46], [-1.91, 9.94, 10.01], [-3.81, 8.16, 10.69], [-1.91, 6.25, 11.19], [-1.98, 8.99, 12.35], [-3.9, 10.84, 12.37], [-1.9, 6.79, 13.6], [-3.79, 8.67, 14.1], [-1.88, 10.44, 14.59], [-3.75, 6.24, 15.36], [-1.88, 8.09, 15.89], [-3.78, 9.87, 16.49], [-1.88, 11.68, 17.04], [-3.78, 7.48, 17.69], [-1.89, 9.29, 18.29], [-3.79, 11.09, 18.87], [-1.9, 6.88, 19.46], [-3.8, 8.69, 20.07], [-1.9, 10.51, 20.7], [-3.8, 6.3, 21.29], [0.0, 3.31, 2.25], [1.9, 1.51, 2.84], [-0.0, 5.71, 3.46], [1.9, 3.91, 4.09], [-0.0, 2.12, 4.65], [1.9, 0.32, 5.24], [-0.0, 4.54, 5.84], [1.89, 2.72, 6.46], [-0.0, 0.93, 7.04], [1.88, 5.14, 7.63], [-0.01, 3.35, 8.22], [1.9, 1.54, 8.86], [-0.02, 5.73, 9.47], [1.89, 3.95, 10.02], [-0.03, 2.25, 10.58], [1.98, 0.27, 11.17], [1.8, 3.02, 12.37], [0.0, 5.07, 12.76], [2.2, 0.79, 13.59], [0.01, 2.82, 14.21], [1.95, 4.44, 14.63], [0.01, 0.27, 15.26], [1.92, 2.07, 15.92], [0.01, 3.88, 16.55], [1.87, 5.66, 17.1], [0.0, 1.47, 17.68], [1.91, 3.29, 18.31], [-0.0, 5.09, 18.92], [1.9, 0.87, 19.44], [0.0, 2.67, 20.07], [1.91, 4.5, 20.7], [0.0, 0.29, 21.28], [-0.0, 9.32, 2.26], [1.9, 7.52, 2.84], [-0.0, 11.72, 3.47], [1.9, 9.91, 4.1], [-0.0, 8.12, 4.67], [1.9, 6.33, 5.24], [-0.0, 10.53, 5.87], [1.89, 8.73, 6.48], [-0.01, 6.94, 7.06], [1.9, 11.16, 7.64], [-0.0, 9.35, 8.27], [1.88, 7.54, 8.88], [0.01, 11.78, 9.43], [1.9, 9.95, 10.01], [-0.01, 8.1, 10.71], [1.85, 6.29, 11.17], [2.02, 9.04, 12.34], [0.0, 10.5, 11.86], [1.95, 6.81, 13.58], [0.02, 8.64, 14.02], [1.87, 10.46, 14.62], [0.02, 6.25, 15.28], [1.88, 8.08, 15.92], [-0.0, 9.89, 16.43], [1.89, 11.68, 17.04], [-0.0, 7.48, 17.68], [1.89, 9.3, 18.3], [-0.0, 11.09, 18.86], [1.9, 6.88, 19.46], [-0.0, 8.69, 20.07], [1.9, 10.51, 20.7], [0.0, 6.3, 21.3], [3.8, 9.32, 2.25], [5.7, 7.52, 2.84], [3.8, 11.72, 3.47], [5.7, 9.92, 4.08], [3.8, 8.12, 4.67], [5.69, 6.33, 5.24], [3.8, 10.53, 5.86], [5.7, 8.73, 6.45], [3.78, 6.94, 7.05], [5.7, 11.15, 7.63], [3.79, 9.36, 8.26], [5.68, 7.56, 8.82], [3.81, 11.75, 9.45], [5.68, 9.96, 10.0], [3.8, 8.16, 10.67], [5.66, 6.29, 11.07], [5.73, 9.1, 12.38], [3.85, 11.02, 12.73], [7.54, 6.86, 12.68], [3.76, 8.73, 14.15], [5.7, 10.45, 14.68], [3.73, 6.25, 15.42], [5.69, 8.06, 15.89], [3.79, 9.88, 16.51], [5.73, 11.68, 17.09], [3.79, 7.49, 17.7], [5.69, 9.29, 18.3], [3.79, 11.1, 18.87], [5.7, 6.88, 19.44], [3.8, 8.69, 20.07], [5.7, 10.5, 20.7], [3.8, 6.3, 21.29], [5.18, 6.74, 13.47]]}, "notes_on_the_results": {"doubts": ["For Pt as an interstitial, or on a site beside an interstitial Rh atom, at the boundary: its highest hop along [001] moves 5 atoms at once, by 7.3 Å in all, in a cell only 9.7 Å wide, so its barrier may depend on that width."]}, "run_times": ["search for forms and paths on the learned potential PET-MAD, 29 runs (107 to 153 atoms): 2 to 2,463 s each on 8 vCPUs (AMD EPYC, Intel Xeon).", "search for forms and paths on the learned potential PET-MAD, 2 runs (151 to 153 atoms): 1,631 to 2,745 s each on 16 vCPUs (AMD EPYC, Intel Xeon).", "force constants on the learned potential PET-MAD, from which DFT's optimiser starts, 28 runs (151 to 153 atoms): 44 to 223 s each on 8 vCPUs (AMD EPYC, Intel Xeon).", "r²SCAN relaxations of forms, paths and saddles in the DFT code, 36 runs (151 to 153 atoms): 15 to 267 s each on one H100.", "r²SCAN single point, with a search for lower electronic states, in the DFT code, 34 runs (107 to 153 atoms): 42 to 77 s each on one H100.", "PBEsol stresses of the perfect crystal, for its lattice, in the DFT code (1 atoms): 6 s on 16 vCPUs (AMD EPYC).", "PBEsol single point, with a search for lower electronic states, in the DFT code, 13 runs (151 to 153 atoms): 24 to 32 s each on one H100.", "RPBE stresses of the perfect crystal, for its lattice, in the DFT code (1 atoms): 5 s on 16 vCPUs (AMD EPYC).", "RPBE single point, with a search for lower electronic states, in the DFT code, 13 runs (151 to 153 atoms): 26 to 36 s each on one H100.", "r²SCAN single point, with a search for lower electronic states, in the DFT code, 2 runs (108 to 152 atoms): 765 to 2,054 s each on 16 vCPUs (AMD EPYC, Intel Xeon).", "PBEsol single point, with a search for lower electronic states, in the DFT code (152 atoms): 24 s on one H200.", "RPBE single point, with a search for lower electronic states, in the DFT code (152 atoms): 23 s on one H200.", "r²SCAN relaxations of forms, paths and saddles in the DFT code, 9 runs (107 to 108 atoms): 413 to 934 s each on 8 vCPUs (AMD EPYC 9755).", "PBEsol single point, with a search for lower electronic states, in the DFT code, 4 runs (107 to 108 atoms): 139 to 524 s each on 8 vCPUs (AMD EPYC, AMD EPYC 9755, Intel Xeon).", "RPBE single point, with a search for lower electronic states, in the DFT code, 4 runs (107 to 108 atoms): 259 to 437 s each on 8 vCPUs (AMD EPYC, AMD EPYC 9755)."]}